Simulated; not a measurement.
{"formula": "CsCuCm2S4", "space_group": "Cmcm", "property": "magnetic ground state among collinear orders", "method": {"name": "r²SCAN+rVV10", "program": "dft", "known_error": "On compounds of Ce, Yb and the actinides in our tests, it told rightly whether a magnet has a net moment or is an antiferromagnet in 29 of 41, and gave moments to 30 of 43 that have no magnetic order."}, "notes": ["The moments are spins alone, and a site's is that within a sphere whose radius is about 0.4 of its atom's shortest bond.", "The values with spin–orbit coupling rest on a further run, with no atom moved and the spins started along c. All the others leave it out.", "Nearly all the compounds of Cm from which the hull is built are copies of like elements' compounds, so a missing competing phase is likelier than usual.", "The gap in r²SCAN+rVV10 is typically 20 to 30% too narrow, by our tests."], "caution": "Some of these results are doubtful; see the notes after them.", "values": {"magnetic_order": "antiferromagnetic", "kind_of_order_is_decided_in_this_method": true, "net_moment_μB_per_formula_unit": 0.0, "site_moments_μB": {"Cm": [6.65, -6.65]}, "with_spin_orbit": {"sizes_of_spin_moments_μB": {"Cm": 6.47}}, "without_it_on_the_same_k_points": {"sizes_of_spin_moments_μB": {"Cm": 6.64}}, "list_of_orders": [{"order": "the ground state's order (spins opposed in none of the Cm–Cm pairs at 4.04 Å, all at 4.15 Å, all at 4.21 Å, all at 5.29 Å and all at 5.79 Å)", "energy_meV_per_magnetic_atom": -16.2}, {"order": "spins opposed in none of the Cm–Cm pairs at 4.04 Å, all at 4.15 Å, all at 4.21 Å, none at 5.29 Å and all at 5.79 Å", "energy_meV_per_magnetic_atom": -14.6}, {"order": "spins opposed in none of the Cm–Cm pairs at 4.04 Å, none at 4.15 Å, all at 4.21 Å, all at 5.29 Å and none at 5.79 Å", "energy_meV_per_magnetic_atom": -14.0}, {"order": "spins opposed in none of the Cm–Cm pairs at 4.04 Å, none at 4.15 Å, all at 4.21 Å, none at 5.29 Å and none at 5.79 Å", "energy_meV_per_magnetic_atom": -12.3}, {"order": "parallel spins", "energy_meV_per_magnetic_atom": 0}]}, "structure": {"cell": {"a": 4.04, "b": 14.187, "c": 13.916}, "sites": [["Cs", "4c", 0, 0.1038, 0.25], ["Cu", "4c", 0, 0.831, 0.25], ["Cm", "8f", 0, 0.366, 0.0599], ["S", "4a", 0, 0, 0], ["S", "4c", 0, 0.4158, 0.25], ["S", "8f", 0, 0.2573, 0.6087]], "relaxed_in": "r²SCAN+rVV10", "starting_structure": "a guess, made by putting other elements into another crystal's structure, with its cell estimated from like compounds, by learned potentials and a fit to DFT's volumes"}, "ground_state": {"method": "r²SCAN+rVV10", "program": "dft", "energy_above_hull_meV_per_atom": 0}, "notes_on_the_results": {"notes": ["By their coarse meshes of k-points, the list's energies can be several meV off.", "Spins are parallel out to 4.04 Å, and opposed in all of the Cm–Cm pairs at 4.15 Å and in all at 4.21 Å. The spins form alternating (001) layers, 1.7 to 5.3 Å apart. The pairs that S bridges at over 140° are Cm–S–Cm at 5.29 Å (150°) and 5.79 Å (180°), all opposed.", "This is the lowest state found from 13 collinear starts. The list's distances and energies, per Cm, are from rougher runs with fewer k-points, on the structure relaxed from parallel spins. With the full k-points, and relaxed only where that promised a gain, this state lies 16.2 meV per Cm below parallel spins. Relaxing this order promised next to no gain, so its structure is the one to which the parallel start relaxed. The list leaves out further states, from −11.7 up."]}}